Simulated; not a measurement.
{"series": "Ordered monolayers: R–NH₂ → RNH₂*; bare rutile GeO₂(110); 3.74 molecules per nm²", "what_changes": "the tail", "about": "These values are gathered from the members' own records, and the series may have further members that aren't given here. A pair of members is compared in the methods that have both. The methods disagree on it if two put it in opposite orders, each by more than any stated margin, and it's otherwise too close to tell if one is within that margin. Signs are counted likewise. A percentage is null where the mean size is within the margin. Agreement between methods doesn't show that they're right.", "quantities": [{"quantity": "the energy of the equation, per molecule, in eV", "methods_and_checks": ["Plane-wave PAW DFT in VASP 6.6.1, at 0 K with no vibrations. rev-vdW-DF2 relaxed the structures, and r²SCAN+rVV10, optB88-vdW and BEEF-vdW are single points on those. These calculations missed our marks against measured monolayers, as their changes of work function are off by 69 to 87%, mostly too negative, and their energies are unchecked. A second, harder search of 55 random layers found a packing over 0.1 eV lower for 3 of them, by up to 0.3 eV (16%). It moved their changes of work function, which depend strongly on the packing, by about 0.14 eV (12%) on average, and by up to 1.6 eV."], "members": [{"member": "R = butyl", "rev-vdW-DF2": -1.8, "r²SCAN+rVV10": -2.01, "optB88-vdW": -1.98, "BEEF-vdW": -1.31}, {"member": "R = phenyl", "note": "Not every molecule has a bond to the face, going by distances.", "rev-vdW-DF2": -1.61, "r²SCAN+rVV10": -1.83, "optB88-vdW": -1.82, "BEEF-vdW": -1.12}, {"member": "R = octyl", "rev-vdW-DF2": -2.12, "r²SCAN+rVV10": -2.32, "optB88-vdW": -2.45, "BEEF-vdW": -1.57}, {"member": "R = 1H,1H,2H,2H-perfluorodecyl", "rev-vdW-DF2": -2.11, "r²SCAN+rVV10": -2.51, "optB88-vdW": -2.68, "BEEF-vdW": -1.85}, {"member": "R = dodecyl", "rev-vdW-DF2": -2.43, "r²SCAN+rVV10": -2.62, "optB88-vdW": -2.88, "BEEF-vdW": -1.89}, {"member": "R = octadecyl", "rev-vdW-DF2": -2.95, "r²SCAN+rVV10": -3.18, "optB88-vdW": -3.61, "BEEF-vdW": -2.32}], "agreement": {"margin": 0.1, "all methods": {"on_each_member's_sign": {"agree": 6, "disagree": 0}, "on_each_pair's_order": {"agree": 13, "disagree": 0, "too_close_to_tell": 2}}, "r²SCAN+rVV10 against rev-vdW-DF2": {"on_each_member's_sign": {"agree": 6, "disagree": 0}, "on_each_pair's_order": {"agree": 14, "disagree": 0, "too_close_to_tell": 1}, "mean_difference": -0.242, "mean_absolute_difference_as_percent_of_the_mean_size": 11.1, "mean_absolute_difference_in_changes_between_members_as_percent_of_their_mean_size": 13.4}, "optB88-vdW against rev-vdW-DF2": {"on_each_member's_sign": {"agree": 6, "disagree": 0}, "on_each_pair's_order": {"agree": 14, "disagree": 0, "too_close_to_tell": 1}, "mean_difference": -0.4, "mean_absolute_difference_as_percent_of_the_mean_size": 18.4, "mean_absolute_difference_in_changes_between_members_as_percent_of_their_mean_size": 41.9}, "BEEF-vdW against rev-vdW-DF2": {"on_each_member's_sign": {"agree": 6, "disagree": 0}, "on_each_pair's_order": {"agree": 13, "disagree": 0, "too_close_to_tell": 2}, "mean_difference": 0.493, "mean_absolute_difference_as_percent_of_the_mean_size": 22.7, "mean_absolute_difference_in_changes_between_members_as_percent_of_their_mean_size": 24.2}}}, {"quantity": "the change of work function, in eV", "methods_and_checks": ["Plane-wave PAW DFT in VASP 6.6.1, at 0 K with no vibrations. rev-vdW-DF2 relaxed the structures, and r²SCAN+rVV10, optB88-vdW and BEEF-vdW are single points on those. These calculations missed our marks against measured monolayers, as their changes of work function are off by 69 to 87%, mostly too negative, and their energies are unchecked. A second, harder search of 55 random layers found a packing over 0.1 eV lower for 3 of them, by up to 0.3 eV (16%). It moved their changes of work function, which depend strongly on the packing, by about 0.14 eV (12%) on average, and by up to 1.6 eV."], "members": [{"member": "R = butyl", "rev-vdW-DF2": -3.24, "r²SCAN+rVV10": -3.32, "optB88-vdW": -3.25, "BEEF-vdW": -3.24}, {"member": "R = phenyl", "note": "Not every molecule has a bond to the face, going by distances.", "rev-vdW-DF2": -2.84, "r²SCAN+rVV10": -2.89, "optB88-vdW": -2.86, "BEEF-vdW": -2.84}, {"member": "R = octyl", "rev-vdW-DF2": -3.23, "r²SCAN+rVV10": -3.31, "optB88-vdW": -3.24, "BEEF-vdW": -3.24}, {"member": "R = 1H,1H,2H,2H-perfluorodecyl", "rev-vdW-DF2": -1.88, "r²SCAN+rVV10": -1.93, "optB88-vdW": -1.88, "BEEF-vdW": -1.85}, {"member": "R = dodecyl", "rev-vdW-DF2": -3.23, "r²SCAN+rVV10": -3.31, "optB88-vdW": -3.24, "BEEF-vdW": -3.23}, {"member": "R = octadecyl", "rev-vdW-DF2": -3.24, "r²SCAN+rVV10": -3.32, "optB88-vdW": -3.25, "BEEF-vdW": -3.23}], "agreement": {"margin": 0.3, "all methods": {"on_each_member's_sign": {"agree": 6, "disagree": 0}, "on_each_pair's_order": {"agree": 9, "disagree": 0, "too_close_to_tell": 6}}, "r²SCAN+rVV10 against rev-vdW-DF2": {"on_each_member's_sign": {"agree": 6, "disagree": 0}, "on_each_pair's_order": {"agree": 9, "disagree": 0, "too_close_to_tell": 6}, "mean_difference": -0.07, "mean_absolute_difference_as_percent_of_the_mean_size": 2.4, "mean_absolute_difference_in_changes_between_members_as_percent_of_their_mean_size": 3.0}, "optB88-vdW against rev-vdW-DF2": {"on_each_member's_sign": {"agree": 6, "disagree": 0}, "on_each_pair's_order": {"agree": 9, "disagree": 0, "too_close_to_tell": 6}, "mean_difference": -0.01, "mean_absolute_difference_as_percent_of_the_mean_size": 0.3, "mean_absolute_difference_in_changes_between_members_as_percent_of_their_mean_size": 1.3}, "BEEF-vdW against rev-vdW-DF2": {"on_each_member's_sign": {"agree": 6, "disagree": 0}, "on_each_pair's_order": {"agree": 9, "disagree": 0, "too_close_to_tell": 6}, "mean_difference": 0.005, "mean_absolute_difference_as_percent_of_the_mean_size": 0.3, "mean_absolute_difference_in_changes_between_members_as_percent_of_their_mean_size": 2.9}}}]}